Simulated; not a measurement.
{"reaction": "WOCl4 + H2O → W(OH)2Cl4", "what": "Addition in the gas: the H–OH bond of H2O adds across W=O, with OH going to W.", "about": "One reaction of two uncharged molecules in the gas. The first is a precursor for atomic layer or chemical vapour deposition, a fragment of one or the product of its earlier exchanges, and the other a co-reactant, etchant, by-product or radical that it may meet. Such reactions run where doses overlap, and are only analogues of those on a surface. The reaction was listed by rule, so the same pair may react faster in another way, and its molecules may never have been made. Each is taken as a monomer, though some, such as BH3 and many of Al's, dimerise. Formulas show which atoms are joined, and no multiple bonds.", "method": {"program": "PySCF 2.15.1, in Gaussian basis sets with density fitting. Elements beyond Kr have scalar-relativistic core potentials, and lighter ones no relativity.", "search": "The learned potential OrbMol-v2 searched each molecule's shapes, conformers and spins. It sought the path from random guesses with the bonds half made, and by drawing the free molecules together, and followed each saddle down on both sides. Isomers of one complex are taken to interconvert freely.", "structures": "The lowest few forms of each molecule and the lowest path's saddles were relaxed in ωB97X-D3(BJ), in def2-TZVP with def2-SVP on C and H. So were that path's intermediates, and the reactants' complex and the deepest one where the potential binds them by over 34 kJ/mol, in one whole spin. That functional also gave the harmonic vibrations (by finite differences), the dipoles, the Mayer bond orders and the Hirshfeld charges, whose free atoms are spherical, spin-restricted Hartree–Fock ones.", "energies": "Single points on those structures in def2-TZVPD, with no counterpoise correction. ωB97M-V is the main method, and each molecule has the spin that is lowest in it. Open shells are unrestricted, and so is a singlet saddle, pair's complex or molecule with a partly filled d shell, where ωB97X-D3(BJ) finds that lower. Those states were tested for stability only in that functional, from which the others start. The d⁰ molecules of Cr, Ru and Os were tested too, unless a doubt says otherwise, but are taken as open shells only where all four functionals prefer that by 8 kJ/mol or more, since exact exchange favours it. Other singlet molecules are restricted and untested. r²SCAN has no exact exchange, and usually puts barriers too low. Spin–orbit coupling is left out, but for the levels of free O, OH and halogen atoms, which are from separate first-order PBE0 runs in our DFT code.", "CCSD(T)": "On restricted Hartree–Fock orbitals with a frozen core, in def2-TZVPP, plus MP2's change on going to def2-QZVPP. It isn't extrapolated to a complete basis. Transition metals' outer s and p shells, and the d shells of Ga to Br and In to I, are correlated in these valence bases with no counterpoise correction, which overbinds their saddles and complexes (by up to 26 kJ/mol, or 39%, in a few tests in MP2).", "thermal_terms": "Ideal gases at 1 bar, of rigid rotors with unscaled harmonic vibrations, each in one conformer. The entropy of modes under about 100 cm⁻¹ is damped by Grimme's formula. All the methods share these terms.", "rates": "Transition-state theory from the free reactants over each saddle, with Eckart's tunnelling. That is in series with their meeting, as hard spheres 5 Å across, and with the products' parting, by detailed balance with such a meeting (or for a single product, with its falling apart at kT/h). They're forward rates, in the limit of high pressure, with any complex in a steady state. An error of 10 kJ/mol changes one eightfold at 300 °C. The shared entropies' error can be tenfold too, and isn't in the spread."}, "known_errors": ["Against measurements on small molecules, ωB97M-V missed three of our five marks. Its reaction enthalpies are off by 7 kJ/mol on average (8%) in 27 cases with no transition metal, which passed, and by 20 (24%) in 14 with one, which missed. Its 16 rates of abstraction are off threefold on average, which passed. Its 12 other rates are off twentyfold, and their changes between like cases by 106%, which missed. The worst are its only two of transition metals: Ti(NMe2)4 with NH3 is ten million times too slow, for no known reason, and Fe(CO)4 with H2, which changes spin, 20,000 times too fast. Its 20 activation energies are off by 7 kJ/mol (42%), which missed. In that order CCSD(T), which lacks that Ti case, is off by 6%, 16%, elevenfold, eightfold and 21%. Four more cases have no calculated rate. Nearly all the rates are of silanes and germanes, and none is of Mo, W, Ru, Rh or Ir, nor of an exchange between centres, a silylation, an addition to an oxo or a transfer of O.", "In 47 random cases with a rate, most of them small, a separate search from other random starts gave one over ten times higher in 1 (2%), by 300,000 times, and over ten times lower in 2.", "DFT refines only the potential's lowest saddle for a stage, unless that fails. "], "molecules": {"WOCl4": {"spin": "singlet", "charges_e": ["W +0.69"], "dipole_D": 0.46, "symmetry_number": 4}, "H2O": {"spin": "singlet", "reacting_bonds": ["H–O 0.96 Å, order 1.00"], "dipole_D": 2.05, "symmetry_number": 2}, "W(OH)2Cl4": {"spin": "singlet", "reacting_bonds": ["W–O 1.84 Å, order 1.32", "H–O 0.97 Å, order 0.92"], "charges_e": ["W +0.69"], "dipole_D": 1.12, "symmetry_number": 2}}, "the_parted_bond_in_the_product": "H–O 4.22 Å, order 0.00", "reaction_enthalpy_at_298_K_kJ_mol": {"ωB97M-V": 10.8, "PW6B95-D3(BJ)": 6.7, "PBE0-D3(BJ)": 5.2, "r²SCAN-D4": -7.8, "CCSD(T)": 26.2, "range": "34.0 kJ/mol, 300% of their mean size", "signs": "differ"}, "of_which_zero_point_kJ_mol": 6.8, "reaction_entropy_at_298_K_J_mol_K": -144.3, "ωB97M-V_reaction_free_energy_at_1_bar_kJ_mol": {"100 °C": 64.8, "200 °C": 79.1, "300 °C": 93.2, "400 °C": 107.1}, "paths": [{"whole_spin": "singlet", "tries": 192, "path": "The lowest found. A lower one may exist.", "stages": [{"saddle_between": "the reactants' complex and the product, by descents in DFT", "imaginary_mode_cm-1": "1467i", "enthalpy_over_the_free_reactants_at_298_K_kJ_mol": {"ωB97M-V": 89.6, "PW6B95-D3(BJ)": 85.1, "PBE0-D3(BJ)": 79.6, "r²SCAN-D4": 66.6, "CCSD(T)": 96.6, "range": "30.0 kJ/mol, 36% of their mean size", "signs": "agree"}, "of_which_zero_point_kJ_mol": -1.1, "entropy_at_298_K_J_mol_K": -145.3, "parting": ["H–O 1.27 Å, order 0.37"], "forming": ["W–O 2.07 Å, order 0.73", "H–O 1.18 Å, order 0.51"], "charge_on_the_first_reactants_atoms_e": -0.09, "structure_Å": "W 0.00 0.00 0.00; Cl 2.04 -0.83 0.61; Cl -1.91 0.83 -0.99; Cl 1.01 1.93 -0.57; Cl 0.09 -1.46 -1.79; O -0.54 0.33 1.66; O -1.07 -1.59 0.79; H -1.63 -2.21 0.31; H -1.14 -0.69 1.68"}], "lowest_complexes_found": [{"what": "the reactants' complex", "enthalpy_over_the_free_reactants_at_298_K_kJ_mol": {"ωB97M-V": -63.9, "PW6B95-D3(BJ)": -57.9, "PBE0-D3(BJ)": -56.8, "r²SCAN-D4": -60.2, "range": "7.1 kJ/mol, 12% of their mean size", "signs": "agree"}, "entropy_at_298_K_J_mol_K": -123.0, "parting": ["H–O 0.97 Å, order 0.95"], "forming": ["W–O 2.41 Å, order 0.28", "H–O 4.51 Å, order 0.00"], "charge_on_the_first_reactants_atoms_e": -0.18}]}], "rates": {"°C": [100, 200, 300, 400], "log10_rate_constant_cm3_per_molecule_and_s": {"ωB97M-V": [-25.8, -23.3, -21.5, -20.3], "PW6B95-D3(BJ)": [-25.2, -22.8, -21.1, -19.9], "PBE0-D3(BJ)": [-24.4, -22.2, -20.6, -19.5], "r²SCAN-D4": [-22.6, -20.7, -19.4, -18.5], "CCSD(T)": [-26.8, -24.1, -22.2, -20.8], "range": [4.2, 3.4, 2.8, 2.3]}, "ωB97M-V_log10_chance_per_collision": [-16.5, -14.1, -12.4, -11.1], "ωB97M-V_limited_at_300_°C_by": "a saddle", "ωB97M-V_tunnelling_factor_at_the_highest_saddle": [5.5, 2.6, 1.9, 1.6]}, "doubts": ["A single product has to lose its energy in collisions, so at a reactor's low pressure the rate can be far lower, or the product may fall apart in another way."], "run_times": ["search over shapes, conformers and spins, with the learned potential OrbMol-v2, 3 runs (3 to 9 atoms): 13 to 49 s each on 4 vCPUs (AMD EPYC, Intel Xeon).", "ωB97X-D3(BJ) relaxations and vibrations, and single points in four functionals, in PySCF, 2 runs (6 to 9 atoms): 356 to 1,810 s each on 8 vCPUs (AMD EPYC).", "ωB97X-D3(BJ) relaxations and vibrations, and single points in four functionals, in PySCF (3 atoms): 18 s on 4 vCPUs (AMD EPYC).", "search for a reaction's path, with the learned potential OrbMol-v2, 2 runs (9 atoms): 207 to 328 s each on 16 vCPUs (AMD EPYC).", "ωB97X-D3(BJ) saddle search and vibrations, and single points in four functionals, in PySCF (9 atoms): 1,343 s on 8 vCPUs (AMD EPYC).", "ωB97X-D3(BJ) relaxation of a complex, its vibrations, and single points in four functionals, in PySCF (9 atoms): 716 s on 8 vCPUs (AMD EPYC).", "CCSD(T) in a triple-zeta basis, and MP2 in that and a quadruple-zeta one, in PySCF, 2 runs (9 atoms): 1,752 to 1,971 s each on 16 vCPUs (AMD EPYC).", "CCSD(T) in a triple-zeta basis, and MP2 in that and a quadruple-zeta one, in PySCF (6 atoms): 892 s on 8 vCPUs (AMD EPYC).", "CCSD(T) in a triple-zeta basis, and MP2 in that and a quadruple-zeta one, in PySCF (3 atoms): 5 s on 4 vCPUs (AMD EPYC)."]}